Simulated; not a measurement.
{"formula": "Fr2GdF6", "space_group": "P-62m", "property": "relaxed structure and formation energy", "method": {"name": "r²SCAN", "program": "dft", "known_error": "On oxides and halides in our tests, it missed measured formation enthalpies by 0.07 eV per atom and volumes by 1% on average."}, "notes": ["DFT took every step of the relaxation. No distortion of lower symmetry was looked for, except any that an order of spins or orbitals brings, so the crystal may be unstable against one.", "The hull is built from a list of measured and predicted phases of these elements, in the same method. Most of those were relaxed by a learned potential and then loosely by DFT, which in a few left the potential's cell as it was.", "The states at the Fermi level are averaged over about 0.1 eV.", "A label such as F1 counts that element's sites, in the structure's order.", "Our list of phases has no other structure of this formula, so none was compared.", "Nearly all the compounds of Fr from which the hull is built are copies of like elements' compounds, so a missing competing phase is likelier than usual.", "Francium has no stable isotope, so this crystal is radioactive.", "Without a U, r²SCAN can turn an insulating oxide or halide with moments into a metal.", "r²SCAN can choose the wrong magnetic order in a metal."], "values": {"formation_energy_eV_per_atom": -3.191, "energy_above_hull_meV_per_atom": 62, "band_gap_eV": 0.0, "states_at_fermi_level_per_eV_per_atom": 1.04, "unenhanced_sommerfeld_coefficient_mJ_per_K2_per_mol_of_atoms": 2.45, "density_g_per_cm3": 6.73, "volume_Å3_per_atom": 19.65, "magnetic_order": "ferromagnetic", "kind_of_order_is_decided_in_this_method": true, "net_moment_μB_per_formula_unit": 8.0, "dimensions_of_bonding": 3, "is_polar": false, "nearest_neighbours_Å": {"Gd–F": 2.28, "Fr–F": 3.03}, "neighbours": {"Fr": "9 F (3 at 3.03 and 6 at 3.16 Å)", "Gd": "9 F (3 at 2.28 and 6 at 2.42 Å)", "F1": "2 Gd at 2.42 Å (103° apart) and 2 Fr at 3.03 Å", "F2": "1 Gd at 2.28 Å and 4 Fr at 3.16 Å"}, "shortest_distances_of_other_pairs_Å": {"Fr–Fr": 3.8, "Gd–Gd": 3.8}, "lowest_mixture_of_other_formulas": [{"formula": "FrGd2F7", "space_group": "Cmmm", "share_of_atoms": 0.444, "formation_energy_eV_per_atom": -4.095, "structure_is_by_analogy": true}, {"formula": "FrF2", "space_group": "I4/mmm", "share_of_atoms": 0.333, "formation_energy_eV_per_atom": -1.992, "structure_is_by_analogy": true}, {"formula": "Fr3GdF6", "space_group": "P2_1/c", "share_of_atoms": 0.222, "formation_energy_eV_per_atom": -3.462, "structure_is_by_analogy": true}], "energy_above_that_mixture_meV_per_atom": 62}, "structure": {"cell": {"a": 7.333, "c": 3.798}, "sites": [["Fr", "2c", "1/3", "2/3", 0], ["Gd", "1b", 0, 0, 0.5], ["F", "3f", 0.205, 0, 0], ["F", "3g", 0.6891, 0, 0.5]], "relaxed_in": "r²SCAN", "before_relaxation": {"source": "a guess, made by putting other elements into another crystal's structure, with its cell estimated from like compounds, by learned potentials and a fit to DFT's volumes", "space_group": "P-62m", "cell": {"a": 7.279, "c": 3.823}, "sites": [["Fr", "2c", "1/3", "2/3", 0], ["Gd", "1b", 0, 0, 0.5], ["F", "3f", 0.2093, 0, 0], ["F", "3g", 0.6808, 0, 0.5]]}}, "notes_on_the_results": {"notes": ["Through its 9 F, Gd shares faces with 2 Gd. That count leaves out Fr.", "The formation energy is relative to bcc Fr (a calculated form, as the solid has never been made), ferromagnetic hcp Gd and F₂ molecules.", "The relaxed crystal is itself among the listed phases, one built by analogy with a form of Cs₂PrF₆.", "Its bands and formation energy have no values with spin–orbit coupling, since the further runs for that didn't find the crystal's magnetic state again. Those runs have no gap, with the coupling or without it."]}, "run_times": {"relaxation_and_ground_state": ["r²SCAN single point, 9 runs (spin-polarised): from 72 s (9 atoms, 112 k-points, light settings) to 3.6 min (9 atoms, 637 k-points) on 4 vCPUs (Intel Xeon), summing to 17 min.", "r²SCAN single point, 6 runs (spin-polarised): from 32 s (18 atoms, 64 k-points, light settings) to 12 min (36 atoms, 192 k-points) on 16 vCPUs, summing to 20 min.", "r²SCAN relaxation, 2 runs (spin-polarised): 2.0 min (9 atoms, 250 k-points, 7 steps) and 7.9 min (36 atoms, 72 k-points, 6 steps) on 16 vCPUs (Intel Xeon).", "r²SCAN single point with band energies, 2 runs (9 atoms, 768 k-points, spin-polarised): 50 s (bands at 128 k-points) and 85 s (bands at 3 k-points) on 16 vCPUs.", "r²SCAN single point with density of states (9 atoms, 128 k-points, 1,024-point k-mesh for the density of states, spin-polarised): 35 s on 16 vCPUs (Intel Xeon).", "r²SCAN+SOC single point with density of states (9 atoms, 128 k-points, 1,024-point k-mesh for the density of states): 3.0 min on 16 vCPUs (Intel Xeon).", "Together these used 11 vCPU-hours."]}}